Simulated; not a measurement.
{"formula": "SrEuBi4", "space_group": "Amm2", "property": "altermagnetism and spin splitting", "method": {"name": "r²SCAN+rVV10", "program": "dft", "known_error": "Its classing of a given order agreed with a second analysis for all 137 antiferromagnets in our tests, so it is as sure as the calculated order and structure."}, "notes": ["The values leave out spin–orbit coupling.", "The remaining notes are on the crystal's structure and ground state.", "r²SCAN puts Eu's filled 4f levels too high, which narrows the gap of a compound of divalent Eu or closes it, and its volume can be 5% too small."], "caution": "The crystal's structure or ground state is in some doubt; see the notes after the results.", "values": {"is_altermagnet": false, "largest_spin_moment_within_a_sphere_μB": 6.86}, "structure": {"cell": {"a": 4.555, "b": 4.83, "c": 17.63}, "sites": [["Sr", "2a", 0, 0, 0], ["Eu", "2b", 0.5, 0, 0.2047], ["Bi", "2a", 0, 0, 0.3547], ["Bi", "2a", 0, 0, 0.672], ["Bi", "2b", 0.5, 0, 0.549], ["Bi", "2b", 0.5, 0, 0.8439]], "relaxed_in": "r²SCAN+rVV10", "starting_structure": "a guess, made by putting other elements into another crystal's structure, and relaxing or resizing it with learned potentials"}, "ground_state": {"method": "r²SCAN+rVV10", "program": "dft", "energy_above_hull_meV_per_atom": 1, "magnetic_order": "antiferromagnetic"}, "notes_on_the_results": {"notes": ["In the calculated order, spins are parallel out to 4.55 Å, and opposed in all of the Eu–Eu pairs at 4.83 Å and in all at 6.64 Å. The real crystal's pattern can be another.", "It isn't an altermagnet, since a translation takes one spin's atoms to the other's, which makes the two spins' bands the same at every k-point. None of the orders that were searched is one.", "The remaining notes are on the crystal's structure and ground state.", "The crystal's relaxation began in space group Pm with 6 atoms in the primitive cell, and ended within 0.03 Å of the higher symmetry of space group Amm2.", "r²SCAN+rVV10 can choose the wrong magnetic order in a metal."]}}